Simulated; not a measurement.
{"formula": "Ba7Al(BO3)6", "space_group": "R-3", "property": "surface energy and work function", "of": {"face": "(1 1 -2 0)", "termination": "Ba, with half a plane of O at 0.11 Å and Ba at 0.83 Å beneath it as cut"}, "method": {"name": "r²SCAN on a slab", "program": "dft"}, "notes": ["The cut isn't flat, but goes round some atoms.", "The cut breaks 25.1 Ba–O (2.62 to 3.08 Å) bonds per nm², for the two new faces together.", "The slab is bare and stoichiometric. A learned potential (PET-OMat) chose its cut and starting positions, from which r²SCAN relaxed it, with its middle held.", "The remaining notes are on the crystal's structure and ground state.", "Without a U, r²SCAN can turn an insulating oxide or halide with moments into a metal.", "r²SCAN can give a metal moments that are too large, or that the real one lacks, and can choose the wrong order."], "caution": "Some of these results are doubtful; see the notes after them.", "values": {"surface_energy_J_per_m2": null, "work_function_eV": null}, "structure": {"cell": {"a": 13.037, "c": 9.512}, "sites": [["Ba", "3a", 0, 0, 0], ["Ba", "18f", 0.0424, 0.4725, 0.2984], ["Al", "3b", 0, 0, 0.5], ["B", "18f", 0.0587, 0.1884, 0.2575], ["O", "18f", 0.0087, 0.2535, 0.2116], ["O", "18f", 0.0351, 0.1396, 0.3917], ["O", "18f", 0.0382, 0.8637, 0.1727]], "relaxed_in": "r²SCAN", "starting_structure": "a guess, made by putting other elements into another crystal's structure, and relaxing or resizing it with learned potentials", "slab": {"atoms": 64, "thickness_A": 13.0, "surface_cell": {"a": 8.17, "b": 9.51, "gamma": 67.2}}}, "ground_state": {"method": "r²SCAN", "program": "dft", "energy_above_hull_meV_per_atom": 11, "magnetic_order": "ferromagnetic", "kind_of_order_is_decided_in_this_method": false}, "notes_on_the_results": {"notes": ["More than 3.5 Å below the face, neighbouring atoms move 1.1 Å against each other as the slab relaxes, so it may no longer be a piece of this crystal. So its figures are unreliable, and none is given as a value.", "The remaining notes are on the crystal's structure and ground state.", "The magnetic order is undecided, since the lowest states are too close to rank with confidence.", "The ground state's Fermi level lies less than 0.1 eV below a gap of about 5.1 eV, with 1 hole between them for every 32 atoms. A functional without exact exchange, or a high symmetry, can spread out a carrier that the real crystal traps."], "on_the_method": {"known_error": "None applies, since it gives no value."}}, "run_times": {"this_property": ["The learned potential PET-OMat, first guess at the structure, which DFT may not use (32 atoms): 13 s on 4 vCPUs (AMD EPYC).", "The learned potential PET-OMat, screening and relaxations of candidate slabs, 4 runs: from 2.0 min (at most 96 atoms, 1 face) to 13 min (at most 200 atoms, 8 faces) on 16 vCPUs (AMD EPYC), summing to 30 min.", "r²SCAN relaxation in a fixed cell, 5 runs (spin-polarised, cell with vacuum): from 3.0 min (64 atoms, 20 k-points, 7 steps) to 12 min (128 atoms, 12 k-points, 14 steps) on 16 vCPUs (AMD EPYC), summing to 28 min.", "r²SCAN single point, 8 runs (spin-polarised): from 2.5 min (64 atoms, 42 k-points, cell with vacuum) to 7.0 min (128 atoms, 24 k-points, cell with vacuum) on 16 vCPUs, summing to 31 min.", "r²SCAN single point with band energies, 3 runs (spin-polarised, cell with vacuum): from 4.0 min (64 atoms, 42 k-points, bands at 17 k-points) to 10 min (128 atoms, 24 k-points, bands at 14 k-points) on 16 vCPUs (AMD EPYC), summing to 18 min.", "Together these used 29 vCPU-hours.", "These runs were for 5 cuts of its faces together."]}}